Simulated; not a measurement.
{"material": "Pca2₁ HfO₂(100) on Cmcm CaSO₄(010)", "family": "junctions of semiconductors and insulators", "design": {"substrate": "CaSO4", "film": "HfO2 Pca2_1", "fit": 1}, "method": "One abrupt interface between two stoichiometric slabs in vacuum, at 0 K, with the film strained to the substrate. Indices are on the axes of each space group's standard setting. Each crystal was relaxed beforehand in r²SCAN+rVV10 in VASP. The learned potential PET-MAD ranked its faces and endings, and with D3 chose the arrangement, and but for magnetic metals and some other magnets set the film's thinning and inner displacements and each slab's far face, which DFT holds as they are. r²SCAN+rVV10 in our DFT code (PAW, 480 eV, dipole correction) relaxed up to 6 Å on each side of the interface, and the same atoms of each slab alone, for up to three pairs of endings. The values are those of the pair with the highest work of separation less the cost of its two cuts, which is the potential's less what the bare slabs gain in DFT. A further search with PET-MAD and D3 then tried the film's other turns and mirror images, with the endings that had ranked first. The best placing of each was relaxed in the same way. They're ranked against single points of the first search's leading pair on that build, whose relaxed bare substrate they use where they share it. Another orientation is ranked by its joined cell's energy, as far as that holds with and without the change in the bare film's. A lead of under 0.05 J/m² counts as a tie, or under 0.2 where a cell has rearranged. Band edges are those of the unstrained bulk crystals in HSE06, plus any spin–orbit shift, lined up by the atoms' potentials in each slab's middle, and followed to the interface along any field there. The spin–orbit shifts of HfO₂ are from r²SCAN in VASP.", "check_against_measurements": {"summary": "The valence offsets were compared with published measurements on 103 pairs, whatever face was measured, and the conduction offsets on 40, many of them derived from measured gaps. They were 0.91 and 0.93 eV off (root mean square). Half of the valence offsets were within 0.38 eV, but 19 missed by over 1 eV, and the worst by 3.9 eV. Sorted afterwards, those with a face that is said to be made neutral by a partly filled plane, or with a warning of a field, did no better than predicting no change, and those with a gap of over 6 eV were about 1.2 eV off. The work and the dipole are unchecked. About a fifth of the library was added after this comparison: most of its magnets, ordered alloys and semimetals, every crystal of over 24 atoms, and those with Pr, Nd or a noble gas.", "properties": {"valence offset": {"bar": "missed, with a mean error in a change of 0.92 eV, against a bar of 0.35 and 1.76 for predicting no change", "least_change_taken_as_resolved": "0.95 eV"}, "conduction offset": {"bar": "missed, with a mean error in a change of 0.70 eV, against a bar of 0.35 and 1.42 for predicting no change", "least_change_taken_as_resolved": "0.95 eV"}}}, "warnings": ["Nothing tests how far the two crystals would react in time, or whether this interface could be grown. Other faces, endings or oxygen contents can give very different values."], "caution": "Some of these results are doubtful; see the notes after them.", "substrate": {"formula": "CaSO4", "space_group": "Cmcm", "lattice_lengths_A": [6.945, 6.18, 6.971], "face": "(010)", "cells_in_the_ending": 1, "outer_planes_before_relaxing": "O₂, CaS at 0.9 Å, O₂ at 1.2 Å, O₂ at 1.8 Å", "on_the_relaxed_bare_face": "each element's outermost atom lies at a depth of 0.0 Å for O, 0.8 Å for S and 0.9 Å for Ca", "hse06_gap_eV": 8.22, "r2scan_rvv10_gap_without_spin_orbit_coupling_eV": 6.95, "spin_orbit_coupling_included": false, "bare_ionisation_energy_eV": 8.51, "bare_electron_affinity_eV": 0.29}, "film": {"formula": "HfO2", "space_group": "Pca2_1", "lattice_lengths_A": [5.223, 5.015, 5.037], "face": "(100)", "cells_in_the_ending": 1, "outer_planes_before_relaxing": "O, O at 0.5 Å, Hf at 1.1 Å, Hf at 1.4 Å (the cut goes through a plane of O₂, and leaves it partly filled, with O)", "on_the_relaxed_bare_face": "each element's outermost atom lies at a depth of 0.0 Å for O and 1.0 Å for Hf", "note": "The lattice lengths are the unstrained crystal's, and the bare levels the strained film's.", "hse06_gap_eV": 6.04, "r2scan_rvv10_gap_without_spin_orbit_coupling_eV": 4.94, "spin_orbit_coupling_included": true, "bare_ionisation_energy_eV": 8.79, "bare_electron_affinity_eV": 2.75}, "fit": "2 cells of HfO₂(100) on 1 of CaSO₄(010), with [011] along [100], in 48.4 Å² and 156 atoms; the film is strained by −1.8% and −2.4% in the plane and +1.7% along its normal", "values": {"valence_offset_eV": 0.41, "conduction_offset_eV": -1.77, "work_of_separation_J_per_m2": 0.84, "shortest_distance_across_A": 2.38, "interface_dipole_eV": 0.68, "alignment": "straddling (type I), with the lower conduction edge in HfO₂ and the higher valence edge in HfO₂"}, "standard_errors": {}, "definitions": {"valence_offset_eV": "The film's valence edge less the substrate's.", "conduction_offset_eV": "The film's conduction edge less the substrate's.", "work_of_separation_J_per_m2": "The energy to part the interface into two relaxed slabs, with the film still strained.", "shortest_distance_across_A": "The shortest distance between an atom of the substrate and one of the film.", "interface_dipole_eV": "How far joining raises the film's levels against the substrate's, from where a common vacuum level puts them."}, "search": ["the learned potential PET-MAD, with D3's dispersion, relaxed 32 placings in its first search and 32 more in its further one, and has a work of separation of 0.84 J/m² for the reported placing", "CaSO₄ ends, before relaxing and in one cell of its face, in O₂, CaS at 0.9 Å, O₂ at 1.2 Å, O₂ at 1.8 Å", "HfO₂ ends, before relaxing and in one cell of its face, in O, O at 0.5 Å, Hf at 1.1 Å, Hf at 1.4 Å (the cut goes through a plane of O₂, and leaves it partly filled, with O)"], "other_endings": ["in the same functional, on the earlier build, with the film's [01-1] along the substrate's [100], which ranks 0.16 J/m² behind: valence offset +0.77 eV, conduction offset −1.41 eV, dipole +1.00 eV and work of separation 0.68 J/m², with O–Ca nearest across (its joined cell's furthest atom, of O, moved 0.55 Å)"], "bonding": "shortest distance across 2.38 Å (O–Ca, the film's atom first); contacts within 1.17 times their covalent radii and 0.7 Å of both atoms' shortest: O–Ca 4.1 per nm² at 2.38–2.52 Å, Hf–O 6.2 per nm² at 2.43–2.63 Å", "structure": {"cell_A": [[6.945, 0.0, 0.0], [0.0, 6.971, 0.0], [0.0, 0.0, 51.2]], "symbols": "O O Ca S O O O O S Ca O O O O Ca S O O O O S Ca O O O O Ca S O O O O S Ca O O O O Ca S O O O O S Ca O O O O Ca S O O O O S Ca O O O O Ca S O O O O S Ca O O O O Hf Hf O O O O Hf Hf O O O O Hf Hf O O O O Hf Hf O O O O Hf Hf O O O O Hf Hf O O O O Hf Hf O O O O Hf Hf O O O O Hf Hf O O O O Hf Hf O O O O Hf Hf O O O O Hf Hf O O O O Hf Hf O O O O Hf Hf O O", "substrate_atoms": 72, "positions_from_the_learned_potential_A": [[2.24, 1.74, 6.82], [4.7, 1.75, 6.81], [6.94, 1.74, 7.7], [3.47, 1.74, 7.62], [0.01, 4.02, 7.91], [6.95, 6.42, 7.9], [3.48, 2.94, 8.53], [3.48, 0.54, 8.52], [0.0, 5.22, 8.75], [3.47, 5.23, 9.02], [1.19, 5.23, 9.66], [5.75, 5.22, 9.65], [5.76, 1.74, 9.9], [1.19, 1.74, 9.9], [3.47, 1.74, 10.7], [0.0, 1.74, 10.77], [3.47, 4.04, 11.11], [3.47, 6.41, 11.1], [0.0, 2.93, 11.66], [0.0, 0.56, 11.66], [3.47, 5.23, 12.0], [6.94, 5.23, 11.95], [4.66, 5.23, 12.86], [2.28, 5.23, 12.86], [2.28, 1.74, 13.0], [4.66, 1.74, 13.0], [0.0, 1.74, 13.85], [3.47, 1.74, 13.87], [0.0, 4.05, 14.2], [0.0, 6.41, 14.2], [3.47, 2.92, 14.75], [3.47, 0.56, 14.75], [0.0, 5.23, 15.08], [3.47, 5.23, 15.1], [1.19, 5.23, 15.95], [5.76, 5.23, 15.95], [5.76, 1.74, 16.09], [1.19, 1.74, 16.09], [3.47, 1.74, 16.94], [0.0, 1.74, 16.96], [3.47, 4.05, 17.29], [3.47, 6.41, 17.29], [0.0, 2.92, 17.84], [0.0, 0.56, 17.84], [3.47, 5.23, 18.17], [0.0, 5.23, 18.19], [4.66, 5.23, 19.04], [2.28, 5.23, 19.04], [2.28, 1.74, 19.18], [4.66, 1.74, 19.18], [6.94, 1.74, 20.02], [3.47, 1.74, 20.05], [0.01, 4.05, 20.41], [6.94, 6.41, 20.36], [3.46, 2.92, 20.95], [3.48, 0.55, 20.94], [0.01, 5.25, 21.27], [3.49, 5.22, 21.28], [1.21, 5.27, 22.13], [5.76, 5.26, 22.14], [5.74, 1.8, 22.2], [1.2, 1.62, 22.16], [3.44, 1.71, 23.06], [0.02, 1.78, 23.06], [3.64, 4.0, 23.67], [3.41, 6.36, 23.58], [0.15, 3.04, 23.78], [6.89, 0.63, 23.97], [3.4, 5.2, 24.49], [6.82, 5.3, 24.41], [4.56, 5.37, 25.46], [2.11, 5.1, 25.2], [4.94, 5.41, 44.39], [1.67, 5.3, 44.2], [1.55, 0.19, 43.44], [1.52, 3.56, 43.22], [6.84, 6.67, 42.54], [3.15, 0.09, 42.26], [1.41, 1.81, 41.76], [1.65, 4.86, 41.38], [6.68, 5.34, 40.8], [3.32, 5.44, 40.45], [0.41, 0.02, 39.9], [6.86, 3.8, 39.43], [5.13, 5.55, 39.16], [2.21, 5.23, 38.63], [1.57, 0.24, 38.13], [1.44, 3.58, 37.77], [6.88, 6.43, 37.27], [3.08, 0.01, 36.7], [1.35, 1.76, 36.55], [1.67, 4.69, 35.97], [6.65, 5.33, 35.48], [3.31, 5.46, 35.11], [0.48, 0.01, 34.62], [6.87, 3.81, 34.04], [5.13, 5.56, 33.89], [2.21, 5.23, 33.32], [1.57, 0.24, 32.82], [1.44, 3.58, 32.46], [6.88, 6.43, 31.96], [3.09, 0.01, 31.42], [1.36, 1.77, 31.17], [1.66, 4.73, 30.68], [6.66, 5.31, 30.15], [3.31, 5.44, 29.8], [0.36, 0.0, 29.25], [6.82, 3.77, 28.84], [5.05, 5.51, 28.39], [2.08, 5.27, 28.02], [1.52, 0.15, 27.41], [1.59, 3.62, 27.13], [6.75, 6.77, 26.45], [3.09, 0.5, 26.22], [1.47, 1.92, 44.39], [5.14, 1.81, 44.2], [5.02, 3.67, 43.44], [5.0, 0.08, 43.22], [3.36, 3.19, 42.54], [6.63, 3.57, 42.26], [4.88, 5.3, 41.76], [5.13, 1.37, 41.38], [3.2, 1.86, 40.8], [6.8, 1.95, 40.45], [3.89, 3.51, 39.9], [3.39, 0.31, 39.43], [1.66, 2.06, 39.16], [5.68, 1.75, 38.63], [5.05, 3.72, 38.13], [4.91, 0.1, 37.77], [3.4, 2.94, 37.27], [6.55, 3.5, 36.7], [4.82, 5.24, 36.55], [5.14, 1.2, 35.97], [3.18, 1.84, 35.48], [6.78, 1.98, 35.11], [3.95, 3.49, 34.62], [3.4, 0.33, 34.04], [1.66, 2.07, 33.89], [5.68, 1.75, 33.32], [5.05, 3.72, 32.82], [4.91, 0.1, 32.46], [3.4, 2.94, 31.96], [6.56, 3.5, 31.42], [4.83, 5.25, 31.18], [5.13, 1.25, 30.67], [3.19, 1.83, 30.14], [6.77, 1.95, 29.78], [3.82, 3.49, 29.23], [3.36, 0.28, 28.82], [1.57, 2.01, 28.36], [5.54, 1.76, 27.96], [5.1, 3.66, 27.39], [4.83, 0.11, 27.13], [3.42, 3.17, 26.48], [6.76, 3.78, 26.23]], "relaxed_positions_A": [[2.24, 1.74, 6.82], [4.7, 1.75, 6.81], [6.94, 1.74, 7.7], [3.47, 1.74, 7.62], [0.01, 4.02, 7.91], [6.95, 6.42, 7.9], [3.48, 2.94, 8.53], [3.48, 0.54, 8.52], [0.0, 5.22, 8.75], [3.47, 5.23, 9.02], [1.19, 5.23, 9.66], [5.75, 5.22, 9.65], [5.76, 1.74, 9.9], [1.19, 1.74, 9.9], [3.47, 1.74, 10.7], [0.0, 1.74, 10.77], [3.47, 4.04, 11.11], [3.47, 6.41, 11.1], [0.0, 2.93, 11.66], [0.0, 0.56, 11.66], [3.47, 5.23, 12.0], [6.94, 5.23, 11.95], [4.66, 5.23, 12.86], [2.28, 5.23, 12.86], [2.28, 1.74, 13.0], [4.66, 1.74, 13.0], [0.0, 1.74, 13.85], [3.47, 1.74, 13.87], [0.0, 4.05, 14.2], [0.0, 6.41, 14.2], [3.47, 2.92, 14.75], [3.47, 0.56, 14.75], [0.0, 5.23, 15.08], [3.47, 5.23, 15.1], [1.19, 5.23, 15.95], [5.76, 5.23, 15.95], [5.76, 1.74, 16.09], [1.19, 1.74, 16.09], [3.47, 1.74, 16.94], [0.0, 1.74, 16.96], [3.47, 4.05, 17.29], [3.47, 6.41, 17.29], [0.0, 2.92, 17.84], [0.0, 0.56, 17.84], [3.47, 5.23, 18.17], [0.0, 5.23, 18.19], [4.66, 5.23, 19.04], [2.28, 5.23, 19.04], [2.28, 1.74, 19.18], [4.66, 1.74, 19.18], [6.94, 1.74, 20.03], [3.47, 1.74, 20.05], [0.01, 4.05, 20.39], [6.93, 6.41, 20.34], [3.46, 2.91, 20.95], [3.48, 0.55, 20.94], [0.01, 5.25, 21.26], [3.48, 5.22, 21.29], [1.21, 5.28, 22.12], [5.76, 5.27, 22.13], [5.73, 1.81, 22.19], [1.19, 1.59, 22.16], [3.43, 1.7, 23.06], [0.0, 1.78, 23.06], [3.64, 3.99, 23.66], [3.42, 6.35, 23.57], [0.16, 3.04, 23.76], [6.85, 0.64, 23.98], [3.41, 5.19, 24.48], [6.82, 5.3, 24.4], [4.56, 5.36, 25.45], [2.11, 5.09, 25.19], [4.94, 5.41, 44.38], [1.67, 5.3, 44.19], [1.55, 0.19, 43.43], [1.52, 3.57, 43.21], [6.83, 6.68, 42.53], [3.15, 0.09, 42.24], [1.4, 1.82, 41.75], [1.65, 4.86, 41.37], [6.67, 5.35, 40.79], [3.32, 5.44, 40.44], [0.41, 0.03, 39.89], [6.86, 3.8, 39.42], [5.13, 5.55, 39.15], [2.21, 5.24, 38.62], [1.57, 0.24, 38.12], [1.44, 3.59, 37.76], [6.87, 6.43, 37.26], [3.08, 0.02, 36.68], [1.34, 1.76, 36.54], [1.67, 4.69, 35.96], [6.65, 5.33, 35.46], [3.31, 5.47, 35.1], [0.47, 0.01, 34.61], [6.87, 3.82, 34.03], [5.13, 5.56, 33.88], [2.21, 5.24, 33.31], [1.57, 0.24, 32.81], [1.44, 3.59, 32.45], [6.87, 6.43, 31.95], [3.09, 0.01, 31.41], [1.35, 1.77, 31.16], [1.66, 4.72, 30.66], [6.66, 5.32, 30.14], [3.31, 5.45, 29.8], [0.38, 0.0, 29.25], [6.83, 3.77, 28.83], [5.06, 5.52, 28.39], [2.09, 5.28, 28.01], [1.53, 0.15, 27.41], [1.59, 3.62, 27.13], [6.77, 6.75, 26.46], [3.1, 0.5, 26.21], [1.47, 1.92, 44.38], [5.14, 1.81, 44.19], [5.02, 3.67, 43.43], [4.99, 0.08, 43.21], [3.36, 3.19, 42.53], [6.62, 3.57, 42.24], [4.88, 5.3, 41.75], [5.12, 1.38, 41.37], [3.2, 1.86, 40.79], [6.79, 1.96, 40.44], [3.88, 3.51, 39.89], [3.38, 0.31, 39.42], [1.66, 2.06, 39.15], [5.68, 1.75, 38.62], [5.04, 3.72, 38.12], [4.91, 0.1, 37.76], [3.4, 2.95, 37.26], [6.55, 3.5, 36.68], [4.82, 5.24, 36.54], [5.14, 1.2, 35.96], [3.17, 1.84, 35.46], [6.78, 1.98, 35.1], [3.94, 3.49, 34.61], [3.39, 0.33, 34.03], [1.66, 2.07, 33.88], [5.68, 1.75, 33.31], [5.04, 3.72, 32.81], [4.91, 0.1, 32.45], [3.4, 2.95, 31.95], [6.56, 3.49, 31.41], [4.83, 5.25, 31.18], [5.12, 1.24, 30.65], [3.19, 1.84, 30.13], [6.77, 1.96, 29.77], [3.84, 3.5, 29.23], [3.36, 0.29, 28.81], [1.57, 2.02, 28.36], [5.55, 1.76, 27.96], [5.11, 3.67, 27.39], [4.83, 0.12, 27.13], [3.42, 3.16, 26.49], [6.77, 3.77, 26.22]], "largest_force_eV_per_A": 0.067}, "notes_on_the_results": {"warnings": ["HfO₂'s bare levels, and so the dipole, are those of its partly filled plane, and may be far from a real surface's. So may the line-up, where the crystals hardly bond.", "The comparison with measurements was made on an earlier build than this pair's runs, and wasn't repeated on theirs."]}, "run_times": ["structure search with the learned potential PET-MAD and D3 (156 atoms): 461 s on 16 vCPUs (AMD EPYC).", "r²SCAN+rVV10 potentials and edges of a bulk crystal in our DFT code, 2 runs (12 atoms): 5 to 10 s each on 16 vCPUs (AMD EPYC, Intel Xeon).", "HSE06 band edges of a bulk crystal in our DFT code, 2 runs (12 atoms): 8 to 11 s each on 16 vCPUs (AMD EPYC).", "r²SCAN+rVV10 relaxation of a slab in our DFT code, 3 runs (72 to 156 atoms): 62 to 315 s each on 16 vCPUs (AMD EPYC).", "r²SCAN+rVV10 single point of a slab in our DFT code, 3 runs (72 to 156 atoms): 63 to 485 s each on 16 vCPUs (AMD EPYC).", "structure search with the learned potential PET-MAD and D3 (156 atoms): 551 s on 16 vCPUs (AMD EPYC).", "r²SCAN+rVV10 single point of a slab in our DFT code, 2 runs (156 atoms): 246 to 399 s each on 16 vCPUs (Intel Xeon).", "r²SCAN+rVV10 single point of a slab in our DFT code, 3 runs (72 to 84 atoms): 85 to 215 s each on 8 vCPUs (AMD EPYC, Intel Xeon).", "potentials and band edges of a bulk crystal in our DFT code, in r²SCAN+rVV10, 2 runs (12 atoms): 4 to 6 s each on 16 vCPUs (AMD EPYC, Intel Xeon).", "r²SCAN+rVV10 relaxation of a slab in our DFT code (156 atoms): 126 s on 16 vCPUs (Intel Xeon).", "r²SCAN+rVV10 relaxation of a slab in our DFT code (84 atoms): 179 s on 8 vCPUs (Intel Xeon).", "HSE06 band edges of CaSO₄, at listed points and over the zone, in our DFT code (12 atoms): 12 s on 16 vCPUs (AMD EPYC).", "HSE06 band edges of HfO₂, at listed points and over the zone, in our DFT code (12 atoms): 15 s on 16 vCPUs (AMD EPYC)."]}